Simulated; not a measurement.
{"material": "Pn-3m SiC₂N₄(100) on Fm-3m BaS(100)", "family": "junctions of semiconductors and insulators", "design": {"substrate": "BaS", "film": "SiC2N4", "fit": 1}, "method": "One abrupt interface between two stoichiometric slabs in vacuum, at 0 K, with the film strained to the substrate. Indices are on the axes of each space group's standard setting. Each crystal was relaxed beforehand in r²SCAN+rVV10 in VASP. The learned potential PET-MAD ranked its faces and endings, and with D3 chose the arrangement, and but for magnetic metals and some other magnets set the film's thinning and inner displacements and each slab's far face, which DFT holds as they are. r²SCAN+rVV10 in our DFT code (PAW, 480 eV, dipole correction) relaxed up to 6 Å on each side of the interface, and the same atoms of each slab alone, for up to three pairs of endings. The values are those of the pair with the highest work of separation less the cost of its two cuts, which is the potential's less what the bare slabs gain in DFT. Band edges are those of the unstrained bulk crystals in HSE06, plus any spin–orbit shift from r²SCAN in VASP, lined up by the atoms' potentials in each slab's middle, and followed to the interface along any field there.", "check_against_measurements": {"summary": "The valence offsets were compared with published measurements on 103 pairs, whatever face was measured, and the conduction offsets on 40, many of them derived from measured gaps. They were 0.91 and 0.93 eV off (root mean square). Half of the valence offsets were within 0.38 eV, but 19 missed by over 1 eV, and the worst by 3.9 eV. Sorted afterwards, those with a face that is said to be made neutral by a partly filled plane, or with a warning of a field, did no better than predicting no change, and those with a gap of over 6 eV were about 1.2 eV off. The work and the dipole are unchecked. About a fifth of the library was added after this comparison: most of its magnets, ordered alloys and semimetals, every crystal of over 24 atoms, and those with Pr, Nd or a noble gas.", "properties": {"valence offset": {"bar": "missed, with a mean error in a change of 0.92 eV, against a bar of 0.35 and 1.76 for predicting no change", "least_change_taken_as_resolved": "0.95 eV"}, "conduction offset": {"bar": "missed, with a mean error in a change of 0.70 eV, against a bar of 0.35 and 1.42 for predicting no change", "least_change_taken_as_resolved": "0.95 eV"}}}, "known_limit": "Our DFT code often warns that a k-mesh, which is shifted off Γ, lacks the crystal's symmetry. For 107 bulk crystals with that warning, the HSE06 gaps were within 0.1 eV of VASP's. Its effect on the slabs is untested.", "warnings": ["Nothing tests how far the two crystals would react in time, or whether this interface could be grown. Other faces, endings or oxygen contents can give very different values."], "caution": "Some of these results are doubtful; see the notes after them.", "substrate": {"formula": "BaS", "space_group": "Fm-3m", "lattice_lengths_A": [6.388, 6.388, 6.388], "face": "(100)", "cells_in_the_ending": 1, "outer_planes_before_relaxing": "BaS, BaS at 3.2 Å", "on_the_relaxed_bare_face": "each element's outermost atom lies at a depth of 0.0 Å for Ba and 0.0 Å for S", "hse06_gap_eV": 3.07, "r2scan_rvv10_gap_without_spin_orbit_coupling_eV": 2.5, "spin_orbit_coupling_included": true, "bare_ionisation_energy_eV": 4.93, "bare_electron_affinity_eV": 1.86}, "film": {"formula": "SiC2N4", "space_group": "Pn-3m", "lattice_lengths_A": [6.639, 6.639, 6.639], "face": "(100)", "cells_in_the_ending": 1, "outer_planes_before_relaxing": "N, C at 0.7 Å, N at 1.4 Å, Si at 2.4 Å (the cut goes through a plane of N₂, and leaves it partly filled, with N)", "on_the_relaxed_bare_face": "each element's outermost atom lies at a depth of 0.0 Å for N, 0.1 Å for C and 0.8 Å for Si", "note": "The lattice lengths are the unstrained crystal's, and the bare levels the strained film's.", "hse06_gap_eV": 5.56, "r2scan_rvv10_gap_without_spin_orbit_coupling_eV": 4.79, "spin_orbit_coupling_included": false, "bare_ionisation_energy_eV": 8.3, "bare_electron_affinity_eV": 2.74}, "fit": "1 cell of SiC₂N₄(100) on 2 of BaS(100), with [001] along [001], in 40.8 Å² and 66 atoms; the film is strained by −3.8% and −3.8% in the plane and +1.5% along its normal", "values": {"valence_offset_eV": -0.83, "conduction_offset_eV": 1.67, "work_of_separation_J_per_m2": 1.1, "shortest_distance_across_A": 2.15, "interface_dipole_eV": 2.55, "alignment": "straddling (type I), with the lower conduction edge in BaS and the higher valence edge in BaS"}, "standard_errors": {}, "definitions": {"valence_offset_eV": "The film's valence edge less the substrate's.", "conduction_offset_eV": "The film's conduction edge less the substrate's.", "work_of_separation_J_per_m2": "The energy to part the interface into two relaxed slabs, with the film still strained.", "shortest_distance_across_A": "The shortest distance between an atom of the substrate and one of the film.", "interface_dipole_eV": "How far joining raises the film's levels against the substrate's, from where a common vacuum level puts them."}, "search": ["the learned potential PET-MAD, with D3's dispersion, relaxed 32 placings, and has a work of separation of 0.46 J/m² for this one", "BaS ends, before relaxing and in one cell of its face, in BaS, BaS at 3.2 Å", "SiC₂N₄ ends, before relaxing and in one cell of its face, in N, C at 0.7 Å, N at 1.4 Å, Si at 2.4 Å (the cut goes through a plane of N₂, and leaves it partly filled, with N)"], "other_endings": [], "bonding": "shortest distance across 2.15 Å (Si–S, the film's atom first); contacts within 1.17 times their covalent radii and 0.7 Å of both atoms' shortest: Si–S 2.5 per nm² at 2.15 Å, C–Ba 2.5 per nm² at 2.90 Å, N–Ba 12.3 per nm² at 2.93–3.34 Å", "structure": {"cell_A": [[4.517, 4.517, 0.0], [-4.517, 4.517, 0.0], [0.0, 0.0, 50.4]], "symbols": "Ba S Ba S Ba S Ba S Ba S Ba S Ba S Ba S Ba S Ba S Ba S Ba S N C N Si N N C C N N Si N N C C N N Si N N C C N N Si N N C C N N Si N N C C N N Si N C N", "substrate_atoms": 24, "positions_from_the_learned_potential_A": [[-2.26, 6.78, 6.87], [-4.51, 4.52, 6.87], [0.0, 0.0, 10.01], [2.26, 2.26, 10.0], [2.26, 2.26, 13.22], [0.0, 0.0, 13.22], [0.0, 0.0, 16.41], [2.26, 2.26, 16.41], [-2.25, 6.78, 19.64], [0.0, 0.02, 19.57], [0.02, 0.02, 22.97], [-2.2, 6.81, 22.67], [-2.26, 2.26, 6.87], [0.0, 4.52, 6.87], [0.0, 4.52, 10.01], [-2.26, 2.26, 10.0], [2.26, 6.78, 13.22], [0.0, 4.52, 13.22], [0.0, 4.52, 16.41], [2.26, 6.78, 16.41], [2.25, 6.77, 19.68], [-0.01, 4.51, 19.58], [-0.02, 4.49, 22.81], [2.21, 6.75, 22.78], [-1.63, 2.29, 43.53], [-2.66, 2.86, 43.39], [0.69, 7.93, 43.15], [-3.9, 4.85, 42.36], [-0.55, 0.66, 41.21], [-2.55, 5.84, 42.27], [2.86, 5.53, 40.88], [-1.74, 6.14, 41.41], [1.79, 5.9, 40.49], [-0.92, 6.49, 40.6], [0.39, 6.19, 39.57], [0.68, 7.55, 38.65], [0.01, 4.84, 38.66], [0.37, 8.47, 37.93], [0.35, 3.94, 37.92], [0.05, 0.34, 37.19], [0.68, 3.05, 37.18], [0.35, 1.69, 36.23], [-1.01, 2.01, 35.28], [-2.82, 5.88, 35.27], [2.61, 6.21, 34.55], [-1.91, 6.21, 34.54], [1.72, 5.88, 33.81], [-0.99, 6.52, 33.83], [0.36, 6.2, 32.87], [0.68, 7.55, 31.91], [0.01, 4.84, 31.92], [0.37, 8.47, 31.19], [0.35, 3.94, 31.18], [0.05, 0.34, 30.45], [0.68, 3.05, 30.44], [0.41, 1.68, 29.54], [-0.9, 1.89, 28.45], [-2.7, 5.97, 28.6], [2.87, 5.7, 27.84], [-1.6, 5.81, 28.17], [2.16, 4.98, 27.15], [-0.44, 5.72, 27.77], [0.54, 4.7, 26.93], [0.0, 3.67, 25.8], [0.25, 2.41, 25.66], [0.39, 1.26, 25.5]], "relaxed_positions_A": [[-2.26, 6.78, 6.87], [-4.51, 4.52, 6.87], [0.0, 0.0, 10.01], [2.26, 2.26, 10.0], [2.26, 2.26, 13.22], [0.0, 0.0, 13.22], [0.0, 0.0, 16.41], [2.26, 2.26, 16.41], [-2.36, 6.71, 19.62], [-0.14, -0.03, 19.68], [-0.31, -0.01, 23.4], [-2.31, 6.57, 22.56], [-2.26, 2.26, 6.87], [0.0, 4.52, 6.87], [0.0, 4.52, 10.01], [-2.26, 2.26, 10.0], [2.26, 6.78, 13.22], [0.0, 4.52, 13.22], [0.0, 4.52, 16.41], [2.26, 6.78, 16.41], [2.12, 6.72, 19.57], [-0.11, 4.43, 19.65], [-0.25, 4.32, 22.86], [1.84, 6.75, 23.52], [-0.35, 2.07, 42.49], [-1.38, 2.64, 42.35], [1.96, 7.71, 42.11], [-2.63, 4.63, 41.32], [0.73, 0.44, 40.17], [-1.28, 5.62, 41.23], [4.13, 5.31, 39.83], [-0.46, 5.92, 40.37], [3.06, 5.68, 39.44], [0.35, 6.27, 39.56], [1.67, 5.97, 38.53], [1.95, 7.33, 37.61], [1.29, 4.62, 37.62], [1.64, 8.25, 36.89], [1.62, 3.72, 36.88], [1.32, 0.12, 36.15], [1.96, 2.83, 36.14], [1.63, 1.47, 35.19], [0.26, 1.79, 34.24], [-1.54, 5.66, 34.23], [3.89, 5.99, 33.51], [-0.64, 5.99, 33.5], [2.99, 5.66, 32.77], [0.28, 6.3, 32.79], [1.63, 5.98, 31.83], [1.95, 7.33, 30.87], [1.29, 4.62, 30.87], [1.64, 8.25, 30.15], [1.62, 3.72, 30.14], [1.32, 0.12, 29.41], [1.96, 2.83, 29.4], [1.36, 1.53, 28.5], [-0.23, 1.85, 28.04], [-2.11, 5.8, 27.19], [3.3, 6.44, 27.35], [-1.16, 5.96, 26.48], [2.25, 6.58, 26.76], [-0.25, 6.11, 25.68], [1.43, 5.88, 25.45], [1.81, 4.23, 25.26], [1.01, 3.24, 25.24], [0.27, 2.33, 25.08]], "largest_force_eV_per_A": 0.074}, "notes_on_the_results": {"warnings": ["SiC₂N₄'s bare levels, and so the dipole, are those of its partly filled plane, and may be far from a real surface's. So may the line-up, where the crystals hardly bond.", "The joined cell has rearranged, moving an atom of N in SiC₂N₄ by 3.0 Å, and another search could end elsewhere.", "Alone, the slab of SiC₂N₄ has rearranged, moving an atom of N by 2.9 Å. Its bare levels are that slab's, and the work is measured against it."]}, "run_times": ["structure search with the learned potential PET-MAD and D3 (66 atoms): 237 s on 16 vCPUs (Intel Xeon).", "r²SCAN+rVV10 potentials and edges of a bulk crystal in our DFT code, 2 runs (2 to 14 atoms): 5 s each on 16 vCPUs (AMD EPYC).", "HSE06 band edges of a bulk crystal in our DFT code, 2 runs (2 to 14 atoms): 7 to 8 s each on 16 vCPUs (AMD EPYC).", "r²SCAN+rVV10 relaxation of a slab in our DFT code, 4 runs (24 to 66 atoms): 33 to 487 s each on 16 vCPUs (AMD EPYC, Intel Xeon).", "r²SCAN+rVV10 single point of a slab in our DFT code, 3 runs (24 to 66 atoms): 13 to 51 s each on 16 vCPUs (AMD EPYC)."]}